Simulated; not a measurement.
{"formula": "Ca2YSbO6", "space_group": "Pc", "property": "dielectric response", "method": {"name": "r²SCAN perturbation theory, at 0 K", "program": "dft", "known_error": "In our tests against measurements, in r²SCAN, electronic permittivities of main-group and closed-shell compounds were typically 4% too high (65 crystals), and static ones from 20 to 40 were 16% off (20, mostly measured at room temperature)."}, "notes": ["The indices and the reflectance, at normal incidence, hold well below the gap and above the vibrations, and the polarisability is by Clausius and Mossotti's relation. A single permittivity is a mean over directions, and the single index and the reflectance follow from the mean electronic permittivity. The principal indices are listed lowest first, and the birefringence is their spread.", "Tensors have x along a and y in the plane of a and b, and a Born tensor is that of the atom at its site's listed position, with a row for each direction of the field. An element's sites are numbered in the structure's order.", "The listed frequencies are harmonic, at Γ and transverse, with each degenerate set given once. Stability away from Γ wasn't calculated.", "The static permittivity is for a cell that keeps its shape, so it leaves out any part from a piezoelectric strain.", "The values leave out spin–orbit coupling.", "The remaining notes are on the crystal's structure and ground state.", "The gap in r²SCAN is typically 20 to 30% too narrow, by our tests."], "structure": {"cell": {"a": 5.541, "b": 5.836, "c": 9.735, "beta": 124.14}, "sites": [["Ca", "2a", 0, 0.198, 0], ["Ca", "2a", 0.2304, 0.245, 0.7466], ["Y", "2a", 0.4531, 0.3133, 0.4886], ["Sb", "2a", 0.7325, 0.2456, 0.2478], ["O", "2a", 0.0873, 0.0751, 0.3083], ["O", "2a", 0.393, 0.4288, 0.1975], ["O", "2a", 0.5012, 0.046, 0.6716], ["O", "2a", 0.6217, 0.318, 0.0194], ["O", "2a", 0.8208, 0.1857, 0.4749], ["O", "2a", 0.9948, 0.4793, 0.8285]], "relaxed_in": "r²SCAN", "starting_structure": "a guess, made by putting other elements into another crystal's structure, and relaxing or resizing it with learned potentials"}, "values": {"static_permittivity": 21.4, "electronic_permittivity": 3.68, "ionic_permittivity": 17.7, "refractive_index": 1.92, "principal_refractive_indices": [1.894, 1.928, 1.931], "birefringence": 0.037, "reflectance_below_the_gap": 0.099, "electronic_polarisability_Å3_per_formula_unit": 14.7, "static_permittivity_tensor": [[17.1, 0, -7.1], [0, 14.6, 0], [-7.1, 0, 32.4]], "electronic_permittivity_tensor": [[3.73, 0, 0.02], [0, 3.72, 0], [0.02, 0, 3.59]], "born_charges_e": [{"site": "Ca1", "mean": 2.43, "tensor": [[2.5, 0.12, 0.04], [0.08, 2.49, 0.05], [-0.03, 0.12, 2.29]]}, {"site": "Ca2", "mean": 2.52, "tensor": [[2.47, 0.18, -0.18], [0, 2.66, 0.07], [0.1, 0.16, 2.43]]}, {"site": "Y", "mean": 3.71, "tensor": [[3.83, 0.11, 0.18], [0.2, 3.86, -0.03], [0, 0.21, 3.45]]}, {"site": "Sb", "mean": 4.51, "tensor": [[4.56, 0.14, 0.04], [0.21, 4.49, -0.04], [0.1, 0.07, 4.48]]}, {"site": "O1", "mean": -2.2, "tensor": [[-2.42, 0.2, -0.27], [0.21, -2.27, -0.17], [-0.3, -0.17, -1.92]]}, {"site": "O2", "mean": -2.16, "tensor": [[-2.33, 0.29, 0.08], [0.27, -2.17, 0.14], [0.05, 0.1, -1.99]]}, {"site": "O3", "mean": -2.24, "tensor": [[-1.94, 0.21, -0.03], [0.27, -2.79, 0.58], [-0.01, 0.55, -1.99]]}, {"site": "O4", "mean": -2.18, "tensor": [[-1.96, 0.25, 0.14], [0.25, -2.11, 0.26], [0.13, 0.24, -2.47]]}, {"site": "O5", "mean": -2.22, "tensor": [[-2.49, 0.29, 0.31], [0.31, -1.77, 0.1], [0.25, 0.07, -2.39]]}, {"site": "O6", "mean": -2.17, "tensor": [[-2.22, 0.21, -0.31], [0.2, -2.39, 0.12], [-0.3, 0.15, -1.9]]}], "infrared_active_frequencies_cm-1": [70, 85, 102, 118, 137, 147, 150, 155, 168, 175, 178, 182, 199, 205, 211, 220, 228, 235, 237, 256, 264, 272, 275, 287, 289, 298, 303, 308, 317, 331, 332, 337, 372, 380, 384, 393, 408, 409, 431, 433, 450, 451, 480, 481, 505, 523, 549, 557, 576, 579, 588, 589, 617, 637, 640, 687, 692], "permittivity_that_each_adds": [7.36, 0.61, 0.86, 0.0, 0.39, 0.21, 0.0, 0.24, 0.75, 0.07, 0.16, 0.12, 1.21, 0.36, 0.0, 0.02, 0.3, 0.0, 0.48, 0.03, 0.1, 0.03, 0.27, 0.19, 0.16, 0.12, 0.0, 0.03, 0.09, 0.09, 0.04, 0.21, 0.21, 0.57, 0.64, 0.48, 0.02, 0.24, 0.03, 0.17, 0.03, 0.1, 0.03, 0.03, 0.0, 0.0, 0.01, 0.01, 0.18, 0.04, 0.19, 0.02, 0.02, 0.14, 0.02, 0.0, 0.0], "other_optical_frequencies_cm-1": [], "highest_polar_longitudinal_frequency_cm-1": 715}, "ground_state": {"method": "r²SCAN", "program": "dft", "energy_above_hull_meV_per_atom": 13, "magnetic_order": "none"}, "notes_on_the_results": {"notes": ["Of the 17.7 that the ions add to the mean permittivity, 7.36 comes from the vibration at 70 cm⁻¹ (kinetic energy 47% O, 35% Y and 14% Sb). The polar vibrations' mean frequency, weighted by what each adds and taken over inverse squares, is 98 cm⁻¹.", "The lowest optical vibration's kinetic energy is 47% O, 35% Y and 14% Sb, and the highest one's 99% O.", "The remaining notes are on the crystal's structure and ground state.", "The crystal lies 13 meV per atom above another structure of this formula, one from our own calculations in space group P2_1/c."]}, "run_times": {"this_property": ["r²SCAN DFPT Γ-point phonons, permittivity and Born charges with their ground state (20 atoms, 36 k-points, further k-points of its own for the field's response): 1.7 min on 16 vCPUs (Intel Xeon)."]}}